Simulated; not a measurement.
{"formula": "Fr2AgAlF6", "space_group": "Fm-3m", "property": "orbital make-up of the electronic states", "method": {"name": "r²SCAN, with Löwdin's projections of the states", "program": "our DFT code", "known_error": "In our tests on 61 crystals, our DFT code and VASP agreed within 0.05 eV on a centre and 1 point on a share nine times in ten, but another choice of orbitals often changes a share by 10 to 60% of itself, and typically moves a centre by 0.1 eV, or by 0.3 for an early metal's d and 0.7 for a metal's p."}, "notes": ["Our DFT code projects the states on free atoms' orbitals, made orthogonal by Löwdin's method, and our own script averages over energy, so counts and shares are approximate.", "A shell's centre is the mean energy of the middle 80% of its filled states, over all its element's atoms, and its marks are the means around their 10% and 90% points. Its count includes its share of the bonds, so a formally empty shell has one too.", "What a shell has below the lowest energy that is counted, as in the 2s bands of N, O and F, is left out, so its count can be short.", "Energies are from the valence-band top, and states are counted down to −12 eV. A shell may have gaps between its marks, so its centre is a mean and needn't be a level. Weight in a distant band can pull a mark far out, and the centre too.", "The shares of the highest filled and the lowest empty state are means over any states that are degenerate with them. Those within 0.3 eV can differ, since a flatter band nearby can outweigh that state.", "The values leave out spin–orbit coupling.", "The remaining notes are on the crystal's structure and ground state.", "Nearly all the compounds of Fr from which the hull is built are copies of like elements' compounds, so a missing competing phase is likelier than usual.", "r²SCAN puts Cu's and Ag's filled d levels too high, so such a compound's gap is typically 1 to 2 eV too narrow, and can close."], "caution": "Some of these results are doubtful; see the notes after them.", "values": {"filled_shells": {"Ag 4d": {"electrons_per_atom": 10.0, "centre_eV": -0.52, "lower_mark_eV": -1.9, "upper_mark_eV": 0.0}, "Al 3p": {"electrons_per_atom": 0.5, "centre_eV": -4.14, "lower_mark_eV": -4.8, "upper_mark_eV": -2.7}, "F 2p": {"electrons_per_atom": 5.7, "centre_eV": -2.45, "lower_mark_eV": -4.6, "upper_mark_eV": -1.2}}, "shares_within_0.3_eV_of_the_valence_band_top_percent": {"Ag 4d": 82, "F 2p": 16, "the rest": 1}, "shares_within_0.3_eV_of_the_conduction_band_bottom_percent": {"F 2p": 3, "Al 3p": 1, "the rest": 96}, "shares_of_the_highest_filled_state_percent": {"Ag 4d": 80, "F 2p": 19, "the rest": 1}, "shares_of_the_lowest_empty_state_percent": {"F 2p": 1, "the rest": 99}}, "structure": {"cell": {"a": 8.813}, "sites": [["Fr", "8c", 0.25, 0.25, 0.25], ["Ag", "4a", 0, 0, 0], ["Al", "4b", 0.5, 0.5, 0.5], ["F", "24e", 0.2918, 0, 0]], "relaxed_in": "r²SCAN", "starting_structure": "a guess, made by putting other elements into another crystal's structure, with its cell estimated from like compounds, by learned potentials and a fit to DFT's volumes"}, "ground_state": {"method": "r²SCAN", "program": "our DFT code", "energy_above_hull_meV_per_atom": 0, "magnetic_order": "none"}, "notes_on_the_results": {"notes": ["The rest of the states lies in shells that aren't named, such as most elements' outer s, or in no orbital, as between the atoms. At the conduction-band bottom it is so large that the named shells are a poor description. Most metals' empty p shells aren't projected on, so their neighbours' counts and shares take in part of that weight."]}, "run_times": {"this_property": ["Our DFT code, r²SCAN single point with density of states (10 atoms, 5×5×5 k-mesh, 11×11×11 k-mesh for the density of states): 7 s on 16 vCPUs (Intel Xeon)."]}}